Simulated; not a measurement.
{"reaction": "ReF6 + HCl → ReClF5 + HF", "what": "Protolysis in the gas: the Cl of HCl takes the place of F on Re, and that leaves with its H.", "about": "One reaction of two uncharged molecules in the gas. The first is a precursor for atomic layer or chemical vapour deposition, a fragment of one or the product of its earlier exchanges, and the other a co-reactant, etchant, by-product or radical that it may meet. Such reactions run where doses overlap, and are only analogues of those on a surface. The reaction was listed by rule, so the same pair may react faster in another way, and its molecules may never have been made. Each is taken as a monomer, though some, such as BH3 and many of Al's, dimerise. Formulas show which atoms are joined, and no multiple bonds.", "method": {"program": "PySCF 2.15.1, in Gaussian basis sets with density fitting. Elements beyond Kr have scalar-relativistic core potentials, and lighter ones no relativity.", "search": "The learned potential OrbMol-v2 searched each molecule's shapes, conformers and spins. It sought the path from random guesses with the bonds half made, and by drawing the free molecules together, and followed each saddle down on both sides. Isomers of one complex are taken to interconvert freely.", "structures": "The lowest few forms of each molecule and the lowest path's saddles were relaxed in ωB97X-D3(BJ), in def2-TZVP with def2-SVP on C and H. So were that path's intermediates, and the reactants' complex and the deepest one where the potential binds them by over 34 kJ/mol, in one whole spin. That functional also gave the harmonic vibrations (by finite differences), the dipoles, the Mayer bond orders and the Hirshfeld charges, whose free atoms are spherical, spin-restricted Hartree–Fock ones.", "energies": "Single points on those structures in def2-TZVPD, with no counterpoise correction. ωB97M-V is the main method, and each molecule has the spin that is lowest in it. Open shells are unrestricted, and so is a singlet saddle, pair's complex or molecule with a partly filled d shell, where ωB97X-D3(BJ) finds that lower. Those states were tested for stability only in that functional, from which the others start. The d⁰ molecules of Cr, Ru and Os were tested too, unless a doubt says otherwise, but are taken as open shells only where all four functionals prefer that by 8 kJ/mol or more, since exact exchange favours it. Other singlet molecules are restricted and untested. r²SCAN has no exact exchange, and usually puts barriers too low. Spin–orbit coupling is left out, but for the levels of free O, OH and halogen atoms, which are from separate first-order PBE0 runs in our DFT code.", "CCSD(T)": "On restricted Hartree–Fock orbitals with a frozen core, in def2-TZVPP, plus MP2's change on going to def2-QZVPP. It isn't extrapolated to a complete basis. Transition metals' outer s and p shells, and the d shells of Ga to Br and In to I, are correlated in these valence bases with no counterpoise correction, which overbinds their saddles and complexes (by up to 26 kJ/mol, or 39%, in a few tests in MP2).", "thermal_terms": "Ideal gases at 1 bar, of rigid rotors with unscaled harmonic vibrations, each in one conformer. The entropy of modes under about 100 cm⁻¹ is damped by Grimme's formula. All the methods share these terms.", "rates": "Transition-state theory from the free reactants over each saddle, with Eckart's tunnelling. That is in series with their meeting, as hard spheres 5 Å across, and with the products' parting, by detailed balance with such a meeting (or for a single product, with its falling apart at kT/h). They're forward rates, in the limit of high pressure, with any complex in a steady state. An error of 10 kJ/mol changes one eightfold at 300 °C. The shared entropies' error can be tenfold too, and isn't in the spread."}, "known_errors": ["Against measurements on small molecules, ωB97M-V missed three of our five marks. Its reaction enthalpies are off by 7 kJ/mol on average (8%) in 27 cases with no transition metal, which passed, and by 20 (24%) in 14 with one, which missed. Its 16 rates of abstraction are off threefold on average, which passed. Its 12 other rates are off twentyfold, and their changes between like cases by 106%, which missed. The worst are its only two of transition metals: Ti(NMe2)4 with NH3 is ten million times too slow, for no known reason, and Fe(CO)4 with H2, which changes spin, 20,000 times too fast. Its 20 activation energies are off by 7 kJ/mol (42%), which missed. In that order CCSD(T), which lacks that Ti case, is off by 6%, 16%, elevenfold, eightfold and 21%. Four more cases have no calculated rate. Nearly all the rates are of silanes and germanes, and none is of Mo, W, Ru, Rh or Ir, nor of an exchange between centres, a silylation, an addition to an oxo or a transfer of O.", "In 47 random cases with a rate, most of them small, a separate search from other random starts gave one over ten times higher in 1 (2%), by 300,000 times, and over ten times lower in 2.", "DFT refines only the potential's lowest saddle for a stage, unless that fails. "], "molecules": {"ReF6": {"spin": "doublet", "reacting_bonds": ["Re–F 1.82 Å, order 1.07"], "charges_e": ["Re +0.92"], "dipole_D": 0.0, "symmetry_number": 24}, "HCl": {"spin": "singlet", "reacting_bonds": ["H–Cl 1.28 Å, order 0.99"], "dipole_D": 1.26, "symmetry_number": 1}, "ReClF5": {"spin": "doublet", "reacting_bonds": ["Re–Cl 2.24 Å, order 1.22"], "charges_e": ["Re +0.84"], "dipole_D": 1.09, "symmetry_number": 4}, "HF": {"spin": "singlet", "reacting_bonds": ["H–F 0.93 Å, order 0.97"], "dipole_D": 1.9, "symmetry_number": 1}}, "reaction_enthalpy_at_298_K_kJ_mol": {"ωB97M-V": 13.6, "PW6B95-D3(BJ)": 4.2, "PBE0-D3(BJ)": 3.0, "r²SCAN-D4": 9.9, "CCSD(T)": 2.0, "range": "11.6 kJ/mol, of values near zero", "signs": "too near zero to tell"}, "of_which_zero_point_kJ_mol": 5.6, "reaction_entropy_at_298_K_J_mol_K": 6.8, "ωB97M-V_reaction_free_energy_at_1_bar_kJ_mol": {"100 °C": 11.2, "200 °C": 10.7, "300 °C": 10.2, "400 °C": 9.8}, "paths": [{"whole_spin": "doublet", "tries": 192, "path": "The lowest found. A lower one may exist.", "stages": [{"saddle_between": "the reactants' complex and the products' complex, by descents in DFT", "imaginary_mode_cm-1": "614i", "enthalpy_over_the_free_reactants_at_298_K_kJ_mol": {"ωB97M-V": 95.6, "PW6B95-D3(BJ)": 91.9, "PBE0-D3(BJ)": 88.7, "r²SCAN-D4": 80.3, "CCSD(T)": 95.3, "range": "15.3 kJ/mol, 17% of their mean size", "signs": "agree"}, "of_which_zero_point_kJ_mol": 5.2, "entropy_at_298_K_J_mol_K": -143.9, "parting": ["Re–F 2.03 Å, order 0.63", "H–Cl 1.42 Å, order 0.67"], "forming": ["Re–Cl 2.58 Å, order 0.60", "H–F 1.29 Å, order 0.28"], "charge_on_the_first_reactants_atoms_e": -0.12, "spin_on_them": 1.0, "structure_Å": "Re 0.00 0.00 0.00; F 1.67 0.46 -0.62; F -1.72 -0.50 0.45; F 0.62 -1.65 0.49; F -0.38 1.75 0.35; F -0.15 -1.24 -1.60; F 0.50 0.23 1.78; Cl -0.97 1.06 -2.14; H -0.65 -0.31 -2.34"}]}], "rates": {"°C": [100, 200, 300, 400], "log10_rate_constant_cm3_per_molecule_and_s": {"ωB97M-V": [-27.2, -24.3, -22.3, -20.9], "PW6B95-D3(BJ)": [-26.7, -23.8, -22.0, -20.6], "PBE0-D3(BJ)": [-26.2, -23.5, -21.7, -20.4], "r²SCAN-D4": [-25.1, -22.6, -20.9, -19.7], "CCSD(T)": [-27.2, -24.2, -22.3, -20.9], "range": [2.1, 1.7, 1.4, 1.2]}, "ωB97M-V_log10_chance_per_collision": [-17.8, -14.9, -13.0, -11.6], "ωB97M-V_limited_at_300_°C_by": "a saddle", "ωB97M-V_tunnelling_factor_at_the_highest_saddle": [1.3, 1.2, 1.1, 1.1]}, "doubts": ["An open 5d shell has strong spin–orbit coupling, which is left out, and can move these energies by tens of kJ/mol."], "run_times": ["search over shapes, conformers and spins, with the learned potential OrbMol-v2, 4 runs (2 to 7 atoms): 10 to 22 s each on 4 vCPUs (AMD EPYC, Intel Xeon).", "ωB97X-D3(BJ) relaxations and vibrations, and single points in four functionals, in PySCF, 2 runs (7 atoms): 1,198 to 1,621 s each on 16 vCPUs (AMD EPYC).", "ωB97X-D3(BJ) relaxations and vibrations, and single points in four functionals, in PySCF, 2 runs (2 atoms): 8 to 10 s each on 4 vCPUs (AMD EPYC).", "search for a reaction's path, with the learned potential OrbMol-v2, 2 runs (9 atoms): 163 to 374 s each on 16 vCPUs (AMD EPYC, Intel Xeon).", "ωB97X-D3(BJ) saddle search and vibrations, and single points in four functionals, in PySCF (9 atoms): 3,979 s on 8 vCPUs (Intel Xeon).", "CCSD(T) in a triple-zeta basis, and MP2 in that and a quadruple-zeta one, in PySCF (9 atoms): 8,330 s on 32 vCPUs (Intel Xeon).", "CCSD(T) in a triple-zeta basis, and MP2 in that and a quadruple-zeta one, in PySCF, 2 runs (7 atoms): 3,675 to 5,913 s each on 16 vCPUs (AMD EPYC).", "CCSD(T) in a triple-zeta basis, and MP2 in that and a quadruple-zeta one, in PySCF, 2 runs (2 atoms): 4 s each on 4 vCPUs (AMD EPYC)."]}